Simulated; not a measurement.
{"series": "Adsorption of the hydrogen halides on W(110), with half a layer of O in threefold hollows (2×1)", "what_changes": "the halogen", "about": "These values are gathered from the members' own records, and the series may have further members that aren't given here. A pair of members is compared in the methods that have both. The methods disagree on it if two put it in opposite orders, each by more than any stated margin, and it's otherwise too close to tell if one is within that margin. Signs are counted likewise. A percentage is null where the mean size is within the margin. Agreement between methods doesn't show that they're right.", "quantities": [{"quantity": "adsorption energy, in eV", "methods_and_checks": ["Plane-wave PAW DFT, with one adsorbate in a periodic slab's cell. A learned potential proposed the poses, r²SCAN+rVV10 relaxed the best, and the other functionals took its lowest structure, which they relaxed again on metals and left as it was elsewhere, so another form may be lower in them. Each value is for the lowest structure found in which the adsorbate stays whole, counted from the clean slab and the free adsorbate, and is negative for binding. A member that reacted in every start, or in effect in its lowest structure, is missing. Reactions weren't searched for and no barrier was calculated, so a member with no remark on a lower product may be only metastable too. Members can also differ in their cell, as each one's coverage shows, and unlike surfaces in their slab's thickness and in how fully they're ended."], "members": [{"member": "HF", "note": "0.9 per nm²; F bonded to the surface's W at 2.41 Å, hydrogen-bonded; its class is unchecked against measurements", "r²SCAN+rVV10": -0.43, "rev-vdW-DF2": -0.32, "vdW-DF2": -0.31, "RPBE": -0.14}, {"member": "HCl", "note": "0.9 per nm²; Cl partly bonded to the surface's W at 3.22 Å, hydrogen-bonded; the search also met a lower product of a reaction, at -2.22 eV in r²SCAN+rVV10; its class is unchecked against measurements", "r²SCAN+rVV10": -0.35, "rev-vdW-DF2": -0.29, "vdW-DF2": -0.26}, {"member": "HBr", "note": "0.9 per nm²; Br bonded to the surface's W at 3.17 Å, hydrogen-bonded; the search also met a lower product of a reaction, at -2.36 eV in r²SCAN+rVV10; its class is unchecked against measurements", "r²SCAN+rVV10": -0.39, "rev-vdW-DF2": -0.33, "vdW-DF2": -0.27, "RPBE": -0.05}], "agreement": {"margin": 0.05, "all methods": {"on_each_member's_sign": {"agree": 2, "disagree": 0, "too_close_to_tell": 1}, "on_each_pair's_order": {"agree": 0, "disagree": 0, "too_close_to_tell": 3}}, "rev-vdW-DF2 against r²SCAN+rVV10": {"on_each_member's_sign": {"agree": 3, "disagree": 0}, "on_each_pair's_order": {"agree": 0, "disagree": 0, "too_close_to_tell": 3}, "mean_difference": 0.0767, "mean_absolute_difference_as_percent_of_the_mean_size": 19.7, "mean_absolute_difference_in_changes_between_members_as_percent_of_their_mean_size": 62.5}, "vdW-DF2 against r²SCAN+rVV10": {"on_each_member's_sign": {"agree": 3, "disagree": 0}, "on_each_pair's_order": {"agree": 0, "disagree": 0, "too_close_to_tell": 3}, "mean_difference": 0.11, "mean_absolute_difference_as_percent_of_the_mean_size": 28.2, "mean_absolute_difference_in_changes_between_members_as_percent_of_their_mean_size": 37.5}, "RPBE against r²SCAN+rVV10": {"on_each_member's_sign": {"agree": 1, "disagree": 0, "too_close_to_tell": 1}, "on_each_pair's_order": {"agree": 0, "disagree": 0, "too_close_to_tell": 1}, "mean_difference": 0.315, "mean_absolute_difference_as_percent_of_the_mean_size": 76.8, "mean_absolute_difference_in_changes_between_members_as_percent_of_their_mean_size": null}}}]}